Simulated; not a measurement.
{"formula": "V6Mn7", "space_group": "R-3m", "property": "orbital make-up of the electronic states", "method": {"name": "r²SCAN, with Löwdin's projections of the states", "program": "our DFT code", "known_error": "In our tests on 61 crystals, our DFT code and VASP agreed within 0.05 eV on a centre and 1 point on a share nine times in ten, but another choice of orbitals often changes a share by 10 to 60% of itself, and typically moves a centre by 0.1 eV, or by 0.3 for an early metal's d and 0.7 for a metal's p."}, "notes": ["Our DFT code projects the states on free atoms' orbitals, made orthogonal by Löwdin's method, and our own script averages over energy, so counts and shares are approximate.", "A shell's centre is the mean energy of the middle 80% of its filled states, over all its element's atoms, and its marks are the means around their 10% and 90% points. Its count includes its share of the bonds, so a formally empty shell has one too.", "Energies are from the Fermi level, and states are counted down to −12 eV, or −17 for V 3d. A shell may have gaps between its marks, so its centre is a mean and needn't be a level. Weight in a distant band can pull a mark far out, and the centre too.", "Densities of states are of both spins, and are converged to about 5%, except beside narrow peaks and in dips. Those at the Fermi level are averaged over about 0.1 eV, so beside a steep edge they take in its tail.", "The rest of the states lies in shells that aren't named, such as most elements' outer s, or in no orbital, as between the atoms. Most metals' empty p shells aren't projected on, so their neighbours' counts and shares take in part of that weight.", "The remaining notes are on the crystal's structure and ground state.", "r²SCAN can give a metal moments that are too large, or that the real one lacks, and can choose the wrong order."], "values": {"filled_shells": {"V 3d": {"electrons_per_atom": 3.9, "centre_eV": -1.9, "lower_mark_eV": -3.7, "upper_mark_eV": -0.5}, "Mn 3d": {"electrons_per_atom": 5.9, "centre_eV": -2.43, "lower_mark_eV": -4.1, "upper_mark_eV": -0.7}}, "states_at_the_fermi_level_per_eV_per_atom": 0.76, "mean_states_per_eV_per_atom_in_ranges_from_the_fermi_level": {"−1.5 to 0 eV": 1.11, "−0.3 to 0 eV": 0.85, "0 to 0.3 eV": 1.06, "0 to 1.5 eV": 1.28}, "shares_at_the_fermi_level_percent": {"V 3d": 47, "Mn 3d": 43, "the rest": 10}, "states_at_the_fermi_level_per_eV_per_atom_of_its_element": {"V 3d": 0.77, "Mn 3d": 0.61}}, "structure": {"cell": {"a": 4.826, "c": 24.799}, "sites": [["V", "6c", 0, 0, 0.1666], ["V", "6c", 0, 0, 0.3509], ["V", "6c", 0, 0, 0.4568], ["Mn", "3a", 0, 0, 0], ["Mn", "18h", 0.1644, 0.8356, 0.7434]], "relaxed_in": "r²SCAN", "starting_structure": "a guess, made by putting other elements into a structure that a learned potential had relaxed, and scaling its cell"}, "ground_state": {"method": "r²SCAN", "program": "our DFT code", "energy_above_hull_meV_per_atom": 265, "magnetic_order": "ferrimagnetic"}, "notes_on_the_results": {"notes": ["Within 1.5 eV of the Fermi level the density of states, per eV and atom and averaged over about 0.1 eV, is highest (1.96) at the lower end of that range. Within 1.5 eV of the Fermi level it is lowest (0.74) at −0.05 eV."]}, "run_times": {"this_property": ["Our DFT code, r²SCAN single point with density of states (13 atoms, 9×9×9 k-mesh, 16×16×16 k-mesh for the density of states, spin-polarised): 86 s on 16 vCPUs (AMD EPYC)."]}}